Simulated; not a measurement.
{"material": "A monolayer of ZrOF₂, of NbOI₂'s type, with 180° walls", "method": "Plane-wave PAW DFT in VASP, with static nuclei and no spin or spin–orbit coupling, for a free-standing layer. The layer's type of structure is assumed, and it may never have been made in that form. The FFT grids are set by hand, so that compared runs share them, and VASP warns wherever one is under its accurate size.", "definitions": "The layer has metal–oxygen chains along x, which halogens bridge along y, in a rectangular cell of 8 atoms. Its polar shift is the metals' along x, from midway between their oxygens. The pairing is the difference between the long and short metal–metal distances along y.", "known_errors": ["These walls weren't checked against measurements. Their energy follows the depth of the polar well, which differs widely between the methods."], "notes_on_the_results": {"doubts": ["No result for r²SCAN+rVV10: The layer has no polar well, and so no wall.", "No result for PBEsol: The layer has no polar well, and so no wall.", "No result for LDA: The layer has no polar well, and so no wall."]}, "run_times": ["r²SCAN+rVV10 relaxation in VASP, 4 runs (8 atoms): 196 to 2,016 s each on 16 vCPUs (AMD EPYC, Intel Xeon).", "PBEsol relaxation in VASP, 2 runs (8 atoms): 144 to 753 s each on 16 vCPUs (AMD EPYC, Intel Xeon).", "LDA relaxation in VASP, 2 runs (8 atoms): 288 to 733 s each on 16 vCPUs (AMD EPYC)."]}